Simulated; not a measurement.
{"film": "amorphous In–Ga–Zn oxide (In:Ga:Zn = 3:1:2)", "defect": "one H in an oxygen vacancy", "series": "Single H atoms in oxygen vacancies in amorphous In–Ga–Zn oxide (In:Ga:Zn = 3:1:2), from site to site", "method": "Plane-wave PAW DFT in our DFT code, at the one k-point (¼, ¼, ¼) and at the film's own fixed lattice. r²SCAN found the structures, with the middle of a smooth cutoff at 330 eV in the searches and then at 540 eV. HSE06, DD-PBE0 and HISS are single points at those structures, at 510 eV. DD-PBE0 has 1/ε∞ = 0.26 of exact exchange, by the film's calculated ε∞, and HISS is a double range-separated hybrid. An even number of electrons was relaxed without spin, and then tested for a lower magnetic state in r²SCAN, but in the hybrids only at saddles with a narrow gap. \"HSE06, relaxed\" is no single point, but has each structure converged again in HSE06. At each charge DFT relaxed starting structures about the site, and for a full shell that stayed there a learned potential proposed more. The lowest form at the site was taken, which needn't be the lowest in the cell. Where hops were searched, it then settled, step by step, into any lower minimum that it reaches with its electrons kept, either over less than 0.2 eV or, if that minimum is no hop away, by a way no higher than its lowest hop. Values are for the settled form unless they say otherwise. Only forms with the H on metal were searched, and a hydroxyl beside trapped electrons may lie lower. Further electrons count as the defect's if a metal within 4.2 Å of the H has a good share of them, so their trap may be a new bond beside it. Some starts at −1 moved metals or an O by 1 to 3 Å to make room for one, and how fast such a form arises is unknown. The learned potential followed up only the first round of those starts, and only where that gave a new or lower form. A hop moves an O or H by over 1.5 Å to another site, or changes what an H is bonded to. It keeps any trapped electrons at every minimum and saddle on its way, and in r²SCAN has a barrier back of at least 0.15 eV. Its barrier is r²SCAN's highest saddle over the start, with no zero-point energy or correction for images. Where it has several, those within 0.1 eV of that one were tested too, and some lower ones, as where its prefactor is large. Its rate adds the waiting time over any of them that lengthens the wait by a quarter or more in some method. An untested one may still be the slowest. A rate is along that one way, and counts no time in any minimum but the start. A hop's end may fall further. A single hop may be undone, so these aren't the activation energies of diffusion. Climbing-image nudged elastic bands (NEBs) ran towards the likeliest neighbouring minima. A saddle was sought at each hump, and any that converged was relaxed down both sides, until saddles, or NEBs with no hump, joined the two ends, or a few rounds had run. The lowest hops found are given, with each sort of end in turn. Rates are from harmonic transition-state theory with quantum modes and no thermal expansion, times Skodje and Truhlar's tunnelling factor for a parabolic barrier. A prefactor is one saddle's rate divided by exp(−barrier/kT), so it includes the zero-point energy, which the barrier leaves out. Every method's rate has r²SCAN's prefactor, in which any other mode within 15 cm⁻¹ of zero counts as 15. The modes are the whole cell's, at the lower cutoff. Structures and charges are r²SCAN's. In, Ga and Zn count as bonded to O within 2.65, 2.35 and 2.5 Å, and to H within 2.45, 2.2 and 2.25. A bond to O is broken or made if it passes that by 0.15 Å on both sides. Coordinates are in Å from the O, the vacant site, the H or the middle of two H.", "film's_making": "The film is modelled by 7 cubic, periodic and stoichiometric cells of 168 atoms, with no surface and no hydrogen of their own. A learned potential cooled each from a melt, at 10 K/ps from 1,900 to 700 K, at no pressure. 1 more of this film's cells was dropped for beginning to crystallise. r²SCAN relaxed the cells to zero pressure, though a cube keeps a shear stress of about 1 GPa, and aged them: it put a vacancy (neutral, and +2) or a proton at each O, or a hydride beside each metal atom, relaxed, undid that and relaxed again, and kept any form that was over 0.04 eV lower with no O–O or metal–metal bond. A wider search can still find lower ones. A sputtered or ALD film isn't made so, and its structure may differ.", "known_errors": "At 34 sites r²SCAN's search was repeated with twice the effort and another seed. Of their 50 lowest barriers, 37 stayed within 0.05 eV. The rest moved by a median of 24%, and three several-fold, mostly as the defect began in another form. At the full cutoff and with opposite finite differences, 12 hops' r²SCAN prefactors moved by 0.08 of a decade (root mean square; 20%), but the harmonic approximation itself wasn't tested. Converged again in cells eight times as large, in r²SCAN at the lower cutoff, 61 barriers moved by 0.10 eV (root mean square; 12% of their mean), and most where the defect rearranges the film widely. Nine more had saddles whose filled level lay over r²SCAN's conduction edge or within 0.3 eV of it, and at least four of those ionised. Even with their electrons kept at the defect, the nine fell by 25% on average (17% in HSE06 at those structures), and two by over 75%. At the same structures, 31 r²SCAN barriers differed in VASP by 0.05 eV (root mean square; 6%). Against the RPA at the same structures, 36 barriers of defects with H were on average 12% lower in r²SCAN, and 7 to 8% in HSE06 and DD-PBE0, while HISS's scattered by 12%. For 24 of bare vacancies, the root mean square difference was 5% in HSE06 and DD-PBE0, 10% in r²SCAN and 14% in HISS.", "lab_check": "We found no measured barrier or rate that is known to be this defect's, so these values are unchecked. Models of films' anneals and transistors' drift that were built on like calculations have missed their tests against measurements.", "cell": {"atoms": "In36 Ga12 Zn24 O96", "side_Å": 13.04, "film's_density_g/cm³": 6.19}, "site": "cell 3, site 135 (In2Ga), an O that was chosen at random, apart from its cell's others", "charges": [{"charge": "+1", "start": {"vacant_O_site_in_the_perfect_film": {"its_metals_(and_how_many_O_each_has)": "Ga at 1.80 Å (4 O), In at 2.07 Å (5 O), In at 2.24 Å (6 O)", "Bader_charge_e": -1.29, "electron's_potential_energy_over_the_mean_at_O_eV": 0.03}, "hydrogen_is": "H on metal", "hydrogen": [{"nearest_O_Å": 2.556, "its_metals": "Ga at 1.60 Å (3 O), In at 2.18 Å (4 O)", "Bader_charge_e": -0.44}]}, "search": "36 relaxations at neighbouring places, 21 NEBs and 29 saddles", "ionising": "It can give electrons to the conduction band, as it becomes a hydroxyl. In r²SCAN the lowest such way found has its top 2.41 eV over the start. That is only an upper bound, and has no rate, since the band lies well over its true edge at this k-point.", "hops": [{"hop": "from H on metal to a hydroxyl", "saddles_on_the_way": 1, "H_moves_Å": [1.91], "film's_change": {"furthest_move": "Zn by 0.70 Å", "move_over_0.5_Å": "1 Zn", "bonds_broken": "1 Zn–O", "bonds_made": "1 Zn–O"}, "saddle": {"its_unstable_mode_moves_most": "H", "hydrogen": [{"nearest_O_Å": 1.513, "its_metals": "Ga at 1.77 Å (3 O)", "Bader_charge_e": -0.07}], "atoms_within_3.5_Å_of_the_moving_H_xyz": "H 0.00 0.00 0.00; O -1.36 0.67 -0.08; Ga 1.28 -1.23 -0.09; In -0.60 1.22 -2.11; In 1.65 1.95 0.59; Zn -1.77 0.88 1.90; O 0.90 2.38 -1.30; O 1.37 -1.91 1.65; O 0.67 -2.56 -1.33; O -0.95 -0.72 -2.73; Ga -1.15 -2.21 -1.65; O -0.15 0.81 3.02; O -2.38 -2.16 -0.34; Zn 1.38 -0.51 2.98; O 3.15 -1.18 -0.33; In -3.36 -0.23 -0.34; O 2.76 0.68 2.01", "imaginary_wavenumber_cm⁻¹": 1060}, "end": {"hydrogen_is": "a hydroxyl", "hydrogen": [{"nearest_O_Å": 0.968, "next_O_Å": 2.68, "between_those_O_Å": 3.0, "nearest_O's_metals": "In at 2.17 Å (6 O), In at 2.29 Å (5 O)", "Bader_charge_e": 0.54}], "trapped_electrons": {"of_the_highest_filled_level": "Ga with 3 O has 20% (and gains 0.69 e), In with 4 O has 13% (and gains 0.46 e)", "closest_of_those_metals": "Ga–In at 2.89 Å, against 3.43 in the perfect film"}}, "end_over_the_start_eV": {"r²SCAN": -0.72, "HSE06": -0.86, "DD-PBE0": -0.85, "HISS": -0.75, "HSE06, relaxed": -0.86}, "barrier_eV": {"r²SCAN": 0.56, "HSE06": 0.63, "DD-PBE0": 0.65, "HISS": 0.84, "HSE06, relaxed": 0.64}, "barrier's_range_across_methods": {"eV": 0.28, "percent_of_their_mean": 42}, "zero-point_change_eV": -0.08, "rates": {"100 °C": {"prefactor_THz": 160.0, "log10_of_the_rate_per_second": {"r²SCAN": 6.6, "HSE06": 5.7, "DD-PBE0": 5.4, "HISS": 2.8, "HSE06, relaxed": 5.6}, "range_in_decades": 3.8, "H's_rate_over_D's": 3.1}, "250 °C": {"prefactor_THz": 61.0, "log10_of_the_rate_per_second": {"r²SCAN": 8.4, "HSE06": 7.7, "DD-PBE0": 7.5, "HISS": 5.7, "HSE06, relaxed": 7.7}, "range_in_decades": 2.7, "H's_rate_over_D's": 2.1}, "400 °C": {"prefactor_THz": 41.0, "log10_of_the_rate_per_second": {"r²SCAN": 9.4, "HSE06": 8.9, "DD-PBE0": 8.7, "HISS": 7.3, "HSE06, relaxed": 8.9}, "range_in_decades": 2.1, "H's_rate_over_D's": 1.8}}}, {"hop": "from H on metal to a hydroxyl", "saddles_on_the_way": 1, "H_moves_Å": [2.96], "film's_change": {"furthest_move": "O by 0.44 Å"}, "saddle": {"its_unstable_mode_moves_most": "H", "hydrogen": [{"nearest_O_Å": 1.337, "next_O_Å": 2.92, "between_those_O_Å": 4.08, "nearest_O's_metals": "In at 2.10 Å (5 O), In at 2.11 Å (4 O), In at 2.55 Å (6 O)", "its_metals": "Ga at 1.89 Å (3 O), In at 2.22 Å (4 O), In at 2.38 Å (5 O)", "Bader_charge_e": 0.05}], "atoms_within_3.5_Å_of_the_moving_H_xyz": "H 0.00 0.00 0.00; O -0.23 1.28 -0.31; Ga 0.17 -1.76 0.65; In 0.46 1.37 1.68; In -2.04 0.56 -1.09; O 2.06 -1.95 0.66; O -2.93 0.20 0.84; O -2.29 -1.37 -1.77; O -0.56 -3.17 -0.44; O 1.95 2.56 0.76; O 1.51 0.01 2.99; O 0.03 -2.47 2.40", "imaginary_wavenumber_cm⁻¹": 1392}, "end": {"hydrogen_is": "a hydroxyl", "hydrogen": [{"nearest_O_Å": 0.976, "next_O_Å": 2.24, "between_those_O_Å": 2.68, "nearest_O's_metals": "In at 2.15 Å (5 O), In at 2.33 Å (6 O), In at 2.35 Å (4 O)", "Bader_charge_e": 0.59}], "trapped_electrons": {"of_the_highest_filled_level": "Ga with 3 O has 16% (and gains 0.60 e), In with 4 O has 14% (and gains 0.53 e)", "closest_of_those_metals": "Ga–In at 2.83 Å, against 3.43 in the perfect film"}}, "end_over_the_start_eV": {"r²SCAN": -0.18, "HSE06": -0.23, "DD-PBE0": -0.22, "HISS": -0.04, "HSE06, relaxed": -0.26}, "barrier_eV": {"r²SCAN": 1.23, "HSE06": 1.26, "DD-PBE0": 1.28, "HISS": 1.5, "HSE06, relaxed": 1.26}, "barrier's_range_across_methods": {"eV": 0.27, "percent_of_their_mean": 21}, "zero-point_change_eV": -0.08, "rates": {"100 °C": {"prefactor_THz": 1000.0, "log10_of_the_rate_per_second": {"r²SCAN": -1.6, "HSE06": -2.0, "DD-PBE0": -2.4, "HISS": -5.3, "HSE06, relaxed": -2.0}, "range_in_decades": 3.7, "H's_rate_over_D's": 5.6}, "250 °C": {"prefactor_THz": 220.0, "log10_of_the_rate_per_second": {"r²SCAN": 2.5, "HSE06": 2.2, "DD-PBE0": 2.0, "HISS": -0.1, "HSE06, relaxed": 2.2}, "range_in_decades": 2.6, "H's_rate_over_D's": 2.4}, "400 °C": {"prefactor_THz": 130.0, "log10_of_the_rate_per_second": {"r²SCAN": 4.9, "HSE06": 4.7, "DD-PBE0": 4.5, "HISS": 2.9, "HSE06, relaxed": 4.7}, "range_in_decades": 2.1, "H's_rate_over_D's": 1.9}}}, {"hop": "H moves among the metals", "saddles_on_the_way": 1, "H_moves_Å": [3.37], "film's_change": {"furthest_move": "O by 1.57 Å", "move_over_0.5_Å": "7 O, 1 Ga, 1 In and 1 Zn", "bonds_broken": "1 In–O, 1 Ga–O and 1 Zn–O", "bonds_made": "2 In–O, 1 Ga–O and 1 Zn–O"}, "saddle": {"its_unstable_mode_moves_most": "H", "hydrogen": [{"nearest_O_Å": 2.308, "its_metals": "Ga at 1.75 Å (4 O), Ga at 1.90 Å (4 O)", "Bader_charge_e": -0.44}], "atoms_within_3.5_Å_of_the_moving_H_xyz": "H 0.00 0.00 0.00; Ga -0.18 -0.36 1.71; Ga -0.27 -1.76 -0.67; O -1.54 -1.45 0.92; O 1.52 0.58 1.75; O 1.60 -1.82 -0.70; O -2.60 0.96 -0.47; O -1.06 -1.49 -2.36; In 2.51 -1.20 1.15; O 0.81 -2.05 2.05; Ga -3.08 -0.55 0.53", "imaginary_wavenumber_cm⁻¹": 149}, "end": {"hydrogen_is": "H on metal", "hydrogen": [{"nearest_O_Å": 2.779, "its_metals": "Ga at 1.56 Å (3 O)", "Bader_charge_e": -0.41}]}, "end_over_the_start_eV": {"r²SCAN": 1.08, "HSE06": 1.19, "DD-PBE0": 1.2, "HISS": 1.26, "HSE06, relaxed": 1.18}, "barrier_eV": {"r²SCAN": 2.01, "HSE06": 1.96, "DD-PBE0": 1.97, "HISS": 2.05, "HSE06, relaxed": 1.96}, "barrier's_range_across_methods": {"eV": 0.09, "percent_of_their_mean": 4}, "zero-point_change_eV": 0.01, "rates": {"100 °C": {"prefactor_THz": 0.97, "log10_of_the_rate_per_second": {"r²SCAN": -15.2, "HSE06": -14.5, "DD-PBE0": -14.7, "HISS": -15.7, "HSE06, relaxed": -14.5}, "range_in_decades": 1.2, "H's_rate_over_D's": 1.2}, "250 °C": {"prefactor_THz": 0.96, "log10_of_the_rate_per_second": {"r²SCAN": -7.4, "HSE06": -6.9, "DD-PBE0": -7.0, "HISS": -7.8, "HSE06, relaxed": -6.9}, "range_in_decades": 0.9, "H's_rate_over_D's": 1.1}, "400 °C": {"prefactor_THz": 0.93, "log10_of_the_rate_per_second": {"r²SCAN": -3.1, "HSE06": -2.7, "DD-PBE0": -2.8, "HISS": -3.4, "HSE06, relaxed": -2.7}, "range_in_decades": 0.7, "H's_rate_over_D's": 1.1}}}]}], "note_on_the_runs": "A run of rough relaxations has up to four, with the time of all and the steps of the longest.", "run_times": ["rough r²SCAN relaxations of a search, in our DFT code, 9 runs (168 atoms): 351 to 530 s each on 8 vCPUs (AMD EPYC, Intel Xeon).", "rough r²SCAN bands, with their saddles and descents, in our DFT code, 21 runs (168 atoms): 430 to 1,865 s each on 8 vCPUs (AMD EPYC, Intel Xeon).", "r²SCAN saddle search and single point, in our DFT code, 4 runs (168 atoms): 268 to 690 s each on 8 vCPUs (AMD EPYC).", "single points in HSE06, DD-PBE0, HISS, with the search for lower states, in our DFT code, 6 runs (168 atoms): 41 to 63 s each on one H200.", "HSE06 saddle search and single point, in our DFT code, 3 runs (168 atoms): 27 to 35 s each on one H200.", "r²SCAN relaxation and single point, in our DFT code, 3 runs (168 atoms): 222 to 380 s each on 8 vCPUs (AMD EPYC).", "HSE06 relaxation and single point, in our DFT code, 3 runs (168 atoms): 26 to 32 s each on one H200.", "the whole cell's rough r²SCAN force constants, by finite differences, in our DFT code, 4 runs (168 atoms): 170 to 232 s each on one H200."]}